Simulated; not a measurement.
{"material": "P-6m2 WC(10-10) on I-42m Cu₂ZnSiTe₄(001)", "family": "metals on semiconductors and insulators", "design": {"substrate": "Cu2ZnSiTe4", "film": "WC", "fit": 1}, "method": "One abrupt interface between two stoichiometric slabs in vacuum, at 0 K, with the film strained to the substrate. Indices are on the axes of each space group's standard setting. Each crystal was relaxed beforehand in r²SCAN+rVV10 in VASP. The learned potential PET-MAD ranked its faces and endings, and with D3 chose the arrangement, and but for magnetic metals and some other magnets set the film's thinning and inner displacements and each slab's far face, which DFT holds as they are. r²SCAN+rVV10 in our DFT code (PAW, 480 eV, dipole correction) relaxed up to 6 Å on each side of the interface, and the same atoms of each slab alone, for up to three pairs of endings. The values are those of the pair with the highest work of separation less the cost of its two cuts, which is the potential's less what the bare slabs gain in DFT. Band edges are those of the unstrained bulk crystals in HSE06, plus any spin–orbit shift from r²SCAN in VASP, lined up by the atoms' potentials in each slab's middle, and followed to the interface along any field there.", "check_against_measurements": {"summary": "The barriers were compared with published measurements on 249 pairs, whatever face was measured and with a pair's two barriers related by its measured gap, and were 0.45 eV off for electrons and 0.53 for holes (root mean square), with the largest misses on wide gaps. Their differences between two substrates under one metal beat predicting none, though for electrons only narrowly without the gaps of over 5 eV, but those between two metals on one substrate didn't: they were 0.44 eV off against 0.38, though 70% of those measured at 0.2 eV or more had the right sign. The works were compared with those of 62 pairs, mostly from liquid drops on ceramics or glass and then raised by 28% (the median by which the solid metals' calculated surface energies exceed their liquids' measured surface tensions), and were 0.76 J/m² too high on average, most of all on nitrides, SiC and diamond, and their differences were worse than predicting none (1.04 against 0.54 J/m²). The dipole is unchecked. Where two metals' barriers were calculated to differ by 0.65 eV or more, the measured difference was typically a third of that, so a ranking of metals is the calculation's, and may not hold in real contacts. The 25 electron barriers that were calculated at 0.6 eV or less, with 1.5 eV or more for holes, were 0.5 eV too low on average. About a fifth of the library was added after this comparison: most of its magnets, ordered alloys and semimetals, every crystal of over 24 atoms, and those with Pr, Nd or a noble gas. Eleven electron barriers with those metals, seven of them Cr's, were then 0.77 eV off, or 0.43 without Cr on BN, which was 2.2 eV too low. Three more were stopped unfinished.", "properties": {"electron barrier": {"bar": "missed, with an error in a change of substrate of 0.63 eV, against a bar of 0.40 and 1.31 for predicting no change", "least_change_taken_as_resolved": "0.65 eV"}, "hole barrier": {"bar": "missed, with an error in a change of substrate of 0.80 eV, against a bar of 0.40 and 1.71 for predicting no change", "least_change_taken_as_resolved": "0.8 eV"}}, "failed": {"a barrier's change between two metals on one substrate": "an error of 0.44 eV, against a bar of 0.40 and 0.38 for predicting no change", "work of separation": "an error in a change of 1.04 J/m², against a bar of 0.45 and 0.54 for predicting no change"}}, "warnings": ["Nothing tests how far the two crystals would react in time, or whether this interface could be grown. Other faces, endings or oxygen contents can give very different values."], "caution": "Some of these results are doubtful; see the notes after them.", "substrate": {"formula": "Cu2ZnSiTe4", "space_group": "I-42m", "lattice_lengths_A": [5.952, 5.952, 11.845], "face": "(001)", "cells_in_the_ending": 1, "outer_planes_before_relaxing": "Cu, Te₂ at 1.4 Å, ZnSi at 3.0 Å (the cut goes through a plane of Cu₂, and leaves it partly filled, with Cu)", "on_the_relaxed_bare_face": "each element's outermost atom lies at a depth of 0.0 Å for Cu, 0.2 Å for Te, 1.7 Å for Zn and 1.8 Å for Si", "hse06_gap_eV": 0.88, "r2scan_rvv10_gap_without_spin_orbit_coupling_eV": 0.5, "spin_orbit_coupling_included": true, "bare_ionisation_energy_eV": 4.72, "bare_electron_affinity_eV": 3.84}, "film": {"formula": "WC", "space_group": "P-6m2", "lattice_lengths_A": [2.905, 2.905, 2.833], "face": "(10-10)", "cells_in_the_ending": 1, "outer_planes_before_relaxing": "C, W at 0.8 Å, C at 2.5 Å", "on_the_relaxed_bare_face": "each element's outermost atom lies at a depth of 0.0 Å for C and 0.7 Å for W", "note": "The lattice lengths are the unstrained crystal's, and the bare levels the strained film's.", "bare_work_function_eV": 5.61}, "fit": "9 cells of WC(10-10) on 2 of Cu₂ZnSiTe₄(001), with [0001] along [110], in 70.9 Å² and 154 atoms; the film is strained by −1.0% and −3.4% in the plane and +1.3% along its normal", "values": {"electron_barrier_eV": 0.79, "hole_barrier_eV": 0.09, "work_of_separation_J_per_m2": 1.1, "shortest_distance_across_A": 2.06, "interface_dipole_eV": 0.98}, "standard_errors": {"electron_barrier_eV": 0.2, "hole_barrier_eV": 0.2, "interface_dipole_eV": 0.2}, "definitions": {"electron_barrier_eV": "The substrate's conduction edge less the Fermi level.", "hole_barrier_eV": "The Fermi level less the substrate's valence edge.", "work_of_separation_J_per_m2": "The energy to part the interface into two relaxed slabs, with the film still strained.", "shortest_distance_across_A": "The shortest distance between an atom of the substrate and one of the film.", "interface_dipole_eV": "How far joining raises the film's levels against the substrate's, from where a common vacuum level puts them.", "standard_errors": "Rough allowances for tied endings, a field in a slab, charge in r²SCAN's bands or a semimetal's gap on the k-mesh. They aren't statistical, and leave out the method's own error."}, "search": ["the learned potential PET-MAD, with D3's dispersion, relaxed 32 placings, and has a work of separation of 1.03 J/m² for this one", "Cu₂ZnSiTe₄ ends, before relaxing and in one cell of its face, in Cu, Te₂ at 1.4 Å, ZnSi at 3.0 Å (the cut goes through a plane of Cu₂, and leaves it partly filled, with Cu)", "WC ends, before relaxing and in one cell of its face, in C, W at 0.8 Å, C at 2.5 Å"], "other_endings": [], "bonding": "shortest distance across 2.06 Å (C–Cu, the film's atom first); contacts within 1.17 times their covalent radii and 0.7 Å of both atoms' shortest: C–Cu 5.6 per nm² at 2.06–2.09 Å, W–Cu 5.6 per nm² at 2.71–2.76 Å", "structure": {"cell_A": [[5.952, 5.952, 0.0], [-5.952, 5.952, 0.0], [0.0, 0.0, 48.0]], "symbols": "Cu Te Te Zn Si Te Te Cu Cu Te Te Zn Si Te Te Cu Cu Te Te Zn Si Te Te Cu Cu Te Te Zn Si Te Te Cu Cu Te Te Zn Si Te Te Cu Cu Te Te Zn Si Te Te Cu Cu Te Te Zn Si Te Te Cu Cu Te Te Zn Si Te Te Cu W C W C W C W C W C W C W C W C W C W C W C W C W C W C W C W C W C W C W C W C W C W C W C W C W C W C W C W C W C W C W C W C W C W C W C W C W C W C W C W C W C W C W C W C W C", "substrate_atoms": 64, "positions_from_the_learned_potential_A": [[2.96, 5.99, 6.53], [1.22, 4.36, 6.67], [-1.2, 7.56, 6.67], [-2.98, 8.92, 8.17], [5.95, 5.95, 8.24], [4.49, 4.51, 9.76], [-4.49, 7.39, 9.77], [-0.0, 8.93, 11.19], [2.98, 5.95, 11.19], [-1.54, 7.49, 12.62], [1.54, 4.42, 12.62], [5.95, 5.95, 14.16], [2.98, 2.98, 14.16], [1.54, 1.54, 15.69], [4.42, 4.42, 15.69], [2.98, 5.95, 17.12], [-0.0, 8.93, 17.12], [1.44, 4.51, 18.54], [-1.44, 7.39, 18.54], [2.98, 2.98, 20.08], [5.95, 5.95, 20.08], [4.51, 4.51, 21.61], [1.44, 1.44, 21.61], [-0.0, 8.93, 23.04], [2.98, 5.95, 23.04], [-1.53, 7.48, 24.46], [1.53, 4.43, 24.47], [-5.94, 5.96, 26.06], [-2.98, 8.91, 26.0], [-4.33, 7.45, 27.55], [4.35, 4.45, 27.51], [-0.01, 2.97, 28.96], [-2.99, 5.99, 6.53], [1.22, 10.31, 6.67], [-1.2, 1.61, 6.67], [2.97, 8.92, 8.17], [-0.0, 5.95, 8.24], [-1.46, 4.51, 9.76], [1.46, 7.39, 9.77], [-0.0, 2.98, 11.19], [-2.98, 5.95, 11.19], [4.42, 7.49, 12.62], [1.54, 10.37, 12.62], [-0.0, 5.95, 14.16], [2.98, 8.93, 14.16], [1.54, 7.49, 15.69], [-1.54, 4.42, 15.69], [-2.98, 5.95, 17.12], [-0.0, 2.98, 17.12], [1.44, 10.46, 18.54], [4.51, 7.39, 18.54], [2.98, 8.93, 20.08], [-0.0, 5.95, 20.08], [-1.44, 4.51, 21.61], [1.44, 7.39, 21.61], [-0.0, 2.98, 23.04], [-2.98, 5.95, 23.04], [4.42, 7.48, 24.47], [-4.42, 4.43, 24.46], [-0.02, 5.94, 26.06], [-2.97, 2.98, 26.0], [1.61, 7.45, 27.52], [-1.63, 4.45, 27.55], [-0.0, 8.92, 28.93], [0.99, 5.95, 41.47], [-0.99, 5.95, 40.7], [-0.0, 6.94, 39.0], [-0.0, 4.96, 38.12], [0.99, 5.95, 36.44], [-1.0, 5.95, 35.57], [-0.0, 6.94, 33.88], [-0.0, 4.96, 33.02], [0.99, 5.95, 31.28], [-1.0, 5.95, 30.65], [-0.99, 7.93, 41.47], [-2.98, 7.93, 40.7], [-1.99, 8.92, 39.0], [-1.99, 6.94, 38.12], [-1.0, 7.93, 36.44], [-2.98, 7.93, 35.57], [-1.99, 8.93, 33.88], [-1.99, 6.94, 33.04], [-1.0, 7.92, 31.33], [-2.97, 7.94, 30.67], [2.97, 3.96, 41.47], [0.99, 3.96, 40.7], [1.98, 4.96, 39.0], [1.98, 2.97, 38.12], [2.97, 3.96, 36.44], [0.99, 3.96, 35.57], [1.98, 4.96, 33.88], [1.98, 2.97, 33.02], [2.98, 3.97, 31.29], [0.99, 3.96, 30.59], [-0.99, 3.96, 41.47], [-2.98, 3.96, 40.7], [-1.99, 4.96, 39.0], [-1.99, 2.97, 38.12], [-1.0, 3.96, 36.44], [-2.98, 3.96, 35.57], [-1.99, 4.96, 33.89], [-1.99, 2.97, 33.02], [-1.0, 3.97, 31.3], [-2.98, 3.96, 30.67], [-2.98, 5.95, 41.47], [-4.96, 5.95, 40.7], [-3.97, 6.94, 39.0], [-3.97, 4.96, 38.12], [-2.98, 5.95, 36.44], [-4.97, 5.95, 35.57], [-3.97, 6.94, 33.89], [-3.97, 4.96, 33.04], [-2.98, 5.95, 31.31], [-4.96, 5.95, 30.65], [0.99, 1.98, 41.47], [-0.99, 1.98, 40.7], [-0.0, 2.97, 39.0], [-0.0, 0.99, 38.12], [0.99, 1.98, 36.44], [-1.0, 1.98, 35.57], [-0.0, 2.97, 33.87], [-0.0, 0.98, 33.02], [1.0, 1.97, 31.3], [-0.99, 1.99, 30.58], [2.97, 7.93, 41.47], [0.99, 7.93, 40.7], [1.98, 8.92, 39.0], [1.98, 6.94, 38.12], [2.97, 7.93, 36.44], [0.99, 7.93, 35.57], [1.98, 8.92, 33.88], [1.98, 6.94, 33.01], [2.98, 7.93, 31.29], [0.97, 7.96, 30.57], [0.99, 9.92, 41.47], [-0.99, 9.91, 40.7], [-0.0, 10.91, 39.0], [-0.0, 8.92, 38.12], [0.99, 9.92, 36.44], [-1.0, 9.92, 35.57], [-0.0, 10.91, 33.88], [-0.0, 8.92, 33.04], [1.0, 9.93, 31.33], [-0.97, 9.89, 30.57], [4.96, 5.95, 41.47], [2.97, 5.95, 40.7], [3.96, 6.94, 39.0], [3.96, 4.96, 38.12], [4.96, 5.95, 36.44], [2.97, 5.95, 35.57], [3.96, 6.94, 33.87], [3.97, 4.95, 33.01], [4.96, 5.95, 31.28], [2.97, 5.95, 30.63]], "relaxed_positions_A": [[2.96, 5.99, 6.53], [1.22, 4.36, 6.67], [-1.2, 7.56, 6.67], [-2.98, 8.92, 8.17], [5.95, 5.95, 8.24], [4.49, 4.51, 9.76], [-4.49, 7.39, 9.77], [0.0, 8.93, 11.19], [2.98, 5.95, 11.19], [-1.54, 7.49, 12.62], [1.54, 4.42, 12.62], [5.95, 5.95, 14.16], [2.98, 2.98, 14.16], [1.54, 1.54, 15.69], [4.42, 4.42, 15.69], [2.98, 5.95, 17.12], [0.0, 8.93, 17.12], [1.44, 4.51, 18.54], [-1.44, 7.39, 18.54], [2.98, 2.98, 20.08], [5.95, 5.95, 20.08], [4.51, 4.51, 21.61], [1.44, 1.44, 21.61], [0.0, 8.93, 23.04], [2.98, 5.95, 23.04], [-1.52, 7.46, 24.46], [1.54, 4.43, 24.48], [-5.91, 5.98, 26.07], [-2.97, 8.9, 25.99], [-4.32, 7.46, 27.59], [4.36, 4.44, 27.55], [-0.0, 2.97, 28.96], [-2.99, 5.99, 6.53], [1.22, 10.31, 6.67], [-1.2, 1.61, 6.67], [2.97, 8.92, 8.17], [-0.0, 5.95, 8.24], [-1.46, 4.51, 9.76], [1.46, 7.39, 9.77], [0.0, 2.98, 11.19], [-2.98, 5.95, 11.19], [4.42, 7.49, 12.62], [1.54, 10.37, 12.62], [0.0, 5.95, 14.16], [2.98, 8.93, 14.16], [1.54, 7.49, 15.69], [-1.54, 4.42, 15.69], [-2.98, 5.95, 17.12], [0.0, 2.98, 17.12], [1.44, 10.46, 18.54], [4.51, 7.39, 18.54], [2.98, 8.93, 20.08], [0.0, 5.95, 20.08], [-1.44, 4.51, 21.61], [1.44, 7.39, 21.61], [0.0, 2.98, 23.04], [-2.98, 5.95, 23.04], [4.42, 7.47, 24.48], [-4.43, 4.44, 24.45], [-0.04, 5.92, 26.07], [-2.98, 3.01, 25.99], [1.59, 7.46, 27.55], [-1.64, 4.45, 27.59], [-0.0, 8.93, 28.96], [0.99, 5.95, 41.42], [-0.99, 5.95, 40.65], [0.0, 6.94, 38.95], [0.0, 4.96, 38.07], [0.99, 5.95, 36.39], [-1.0, 5.95, 35.52], [0.0, 6.94, 33.84], [0.0, 4.95, 32.97], [0.99, 5.94, 31.25], [-1.0, 5.96, 30.64], [-0.99, 7.93, 41.42], [-2.97, 7.93, 40.65], [-1.98, 8.92, 38.95], [-1.98, 6.94, 38.07], [-0.99, 7.93, 36.39], [-2.98, 7.93, 35.52], [-1.99, 8.93, 33.84], [-1.99, 6.94, 33.02], [-1.01, 7.92, 31.32], [-2.97, 7.93, 30.65], [2.98, 3.96, 41.42], [0.99, 3.96, 40.65], [1.98, 4.96, 38.95], [1.98, 2.97, 38.07], [2.98, 3.96, 36.39], [0.99, 3.96, 35.52], [1.98, 4.96, 33.82], [1.98, 2.98, 32.97], [2.97, 3.97, 31.25], [0.98, 3.97, 30.51], [-0.99, 3.96, 41.42], [-2.97, 3.96, 40.65], [-1.98, 4.96, 38.95], [-1.98, 2.97, 38.07], [-0.99, 3.96, 36.39], [-2.98, 3.96, 35.52], [-1.98, 4.95, 33.85], [-1.98, 2.97, 32.97], [-0.99, 3.97, 31.28], [-2.99, 3.96, 30.65], [-2.98, 5.95, 41.42], [-4.96, 5.95, 40.65], [-3.97, 6.94, 38.95], [-3.97, 4.96, 38.07], [-2.98, 5.95, 36.39], [-4.96, 5.95, 35.52], [-3.97, 6.94, 33.85], [-3.97, 4.96, 33.02], [-2.98, 5.95, 31.31], [-4.95, 5.94, 30.64], [0.99, 1.98, 41.42], [-0.99, 1.98, 40.65], [0.0, 2.97, 38.95], [0.0, 0.99, 38.07], [0.99, 1.98, 36.39], [-1.0, 1.98, 35.52], [-0.0, 2.97, 33.83], [-0.01, 0.99, 32.97], [0.99, 1.98, 31.28], [-0.99, 1.98, 30.51], [2.98, 7.93, 41.42], [0.99, 7.93, 40.65], [1.98, 8.92, 38.95], [1.98, 6.94, 38.07], [2.98, 7.93, 36.39], [0.99, 7.93, 35.52], [1.98, 8.92, 33.84], [1.98, 6.94, 32.96], [2.98, 7.93, 31.25], [0.95, 7.97, 30.53], [0.99, 9.92, 41.42], [-0.99, 9.91, 40.65], [0.0, 10.91, 38.95], [0.0, 8.92, 38.07], [0.99, 9.92, 36.39], [-1.0, 9.92, 35.52], [-0.01, 10.91, 33.84], [-0.0, 8.92, 33.01], [1.0, 9.93, 31.32], [-0.95, 9.88, 30.53], [4.96, 5.95, 41.42], [2.98, 5.95, 40.65], [3.97, 6.94, 38.95], [3.97, 4.96, 38.07], [4.96, 5.95, 36.39], [2.97, 5.95, 35.52], [3.96, 6.94, 33.82], [3.97, 4.95, 32.96], [4.96, 5.95, 31.25], [2.97, 5.95, 30.6]], "largest_force_eV_per_A": 0.026}, "notes_on_the_results": {"known_limit": "Against measurements of liquid metals on crystals with a gap, this method's works of separation did worse than predicting no change. They are those of ideal, clean faces, and can be many times the measured ones, above all on diamond, SiC and nitrides. Our DFT code often warns that a k-mesh, which is shifted off Γ, lacks the crystal's symmetry. For 107 bulk crystals with that warning, the HSE06 gaps were within 0.1 eV of VASP's. Its effect on the slabs is untested. ", "warnings": ["Cu₂ZnSiTe₄'s bare levels, and so the dipole, are those of its partly filled plane, and may be far from a real surface's. So may the line-up, where the crystals hardly bond.", "The Fermi level has reached r²SCAN's own valence band, whose carriers hold it back, so the barriers are less sure. The edges are read just behind the relaxed atoms.", "Alone, the slab of Cu₂ZnSiTe₄ has rearranged, moving an atom of Cu by 1.2 Å. Its bare levels are that slab's, and the work is measured against it."]}, "run_times": ["structure search with the learned potential PET-MAD and D3 (154 atoms): 255 s on 16 vCPUs (AMD EPYC).", "r²SCAN+rVV10 potentials and edges of a bulk crystal in our DFT code (8 atoms): 8 s on 16 vCPUs (AMD EPYC).", "HSE06 band edges of a bulk crystal in our DFT code (8 atoms): 17 s on 16 vCPUs (AMD EPYC).", "r²SCAN+rVV10 relaxation of a slab in our DFT code, 3 runs (64 to 154 atoms): 53 to 493 s each on 16 vCPUs (AMD EPYC, Intel Xeon).", "r²SCAN+rVV10 single point of a slab in our DFT code, 3 runs (64 to 154 atoms): 48 to 434 s each on 16 vCPUs (AMD EPYC, Intel Xeon)."]}